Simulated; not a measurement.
{"solid": "B4C", "about": "A crystal that was tested as a rival to conductors in their atomic layer deposition. It may be unstable, or no solid at these temperatures. It was relaxed from a database's structure, with no shaking. No other forms were searched, so this needn't be the lowest or the usual one.", "method": "Plane-wave PAW DFT, with no Hubbard U or spin–orbit coupling. rev-vdW-DF2 made the structures, and the other functionals are single points on those. Each energy had a search for lower electronic states, and is extrapolated to no smearing. optB88-vdW is close kin to rev-vdW-DF2, so their agreement shows little, and RPBE has no dispersion, which leaves layered and molecular crystals strained or unbound. Every functional's thermal terms come from rev-vdW-DF2's harmonic phonons (by phonopy), at a fixed volume, with no electronic, magnetic or configurational entropy. Melting, sublimation and other changes of phase are ignored.", "lab_check": "This sort of solid hasn't been checked against measurements here.", "formation_in_eV_an_atom": {"from": "α-boron and graphite", "static_energy": {"rev-vdW-DF2": -0.045, "r²SCAN+rVV10": -0.051, "optB88-vdW": -0.054, "RPBE": -0.031}, "agreement_on_that": "The methods agree on the sign, and range over 0.02 eV an atom, or 51% of their mean.", "enthalpy_at_298_K": {"rev-vdW-DF2": -0.047, "r²SCAN+rVV10": -0.053, "optB88-vdW": -0.056, "RPBE": -0.033}, "free_energy_at_200_°C": {"rev-vdW-DF2": -0.045, "r²SCAN+rVV10": -0.051, "optB88-vdW": -0.055, "RPBE": -0.032}, "free_energy_at_300_°C": {"rev-vdW-DF2": -0.045, "r²SCAN+rVV10": -0.051, "optB88-vdW": -0.055, "RPBE": -0.032}, "free_energy_at_400_°C": {"rev-vdW-DF2": -0.045, "r²SCAN+rVV10": -0.051, "optB88-vdW": -0.054, "RPBE": -0.032}}, "in_rev-vdW-DF2": {"space_group": "R-3m (166)", "volume_in_Å³_an_atom": 7.38, "shortest_distances_in_Å": {"B–B": 1.712, "B–C": 1.659, "C–C": 1.331}, "structure": {"cell": {"a_Å": 5.178, "b_Å": 5.178, "c_Å": 5.178, "alpha": 65.903, "beta": 65.903, "gamma": 65.902}, "fractional_positions": "B 0.3089 0.8064 0.8064; B 0.8064 0.8064 0.3089; B 0.8064 0.3089 0.8064; B 0.6911 0.1936 0.1936; B 0.1936 0.1936 0.6911; B 0.1936 0.6911 0.1936; B 0.6700 0.9940 0.9940; B 0.9940 0.9940 0.6700; B 0.9940 0.6700 0.9940; B 0.3300 0.0060 0.0060; B 0.0060 0.0060 0.3300; B 0.0060 0.3300 0.0060; C 0.6101 0.6101 0.6101; C 0.3899 0.3899 0.3899; C 0.5000 0.5000 0.5000"}, "phonons": {"atoms_in_the_supercell": 90, "highest_in_cm⁻¹_with_no_LO–TO_splitting": 1720, "zero_point_energy_in_eV_an_atom": 0.136, "entropy_at_298_K_in_J/K_a_mole_of_formula_units": 26.8}}, "Kohn–Sham_gap_in_eV_on_the_k-mesh,_which_can_miss_the_band_edges_or_a_crossing": {"rev-vdW-DF2": 1.55, "r²SCAN+rVV10": 1.77, "optB88-vdW": 1.59, "RPBE": 1.56}, "run_times": ["rev-vdW-DF2 relaxation of a crystal (15 atoms): 6 s on 16 vCPUs (AMD EPYC).", "rev-vdW-DF2 single point, with a search for lower electronic states (15 atoms): 6 s on 16 vCPUs (AMD EPYC).", "r²SCAN+rVV10 single point, with a search for lower electronic states (15 atoms): 10 s on 16 vCPUs (AMD EPYC).", "optB88-vdW single point, with a search for lower electronic states (15 atoms): 7 s on 16 vCPUs (AMD EPYC).", "RPBE single point, with a search for lower electronic states (15 atoms): 5 s on 16 vCPUs (AMD EPYC).", "rev-vdW-DF2 forces for phonopy's finite displacements, in the DFT code (90 atoms): 182 s on 16 vCPUs (AMD EPYC)."]}